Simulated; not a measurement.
{"property": "nucleation of a metal on a surface: a small cluster, flat against heaped", "metal": "Mo", "atoms": 4, "substrate": "TiN(111), with a full layer of O in the places of the next N", "series": ["Mo clusters on TiN(111), with a full layer of O in the places of the next N, by the number of atoms", "Clusters of 4 atoms on TiN(111), with a full layer of O in the places of the next N, by the metal", "Clusters of 4 Mo atoms, by the substrate"], "slab": "The slab was cut from the bulk crystal, with 7 atomic layers, of which 4 are Ti. The lowest 3 are held at the bulk's places. A held layer of O covers its back. Its cell has 108 atoms. The full, ordered layer is an idealised ending.", "method": "Plane-wave PAW DFT, with a dipole correction, a 3×3 k-mesh and 0.15 eV of Gaussian smearing, from which the energies are extrapolated to none. r²SCAN+rVV10 (cutoff 570 eV) chose the structures. RPBE (510 eV) and PBEsol (510 eV) relaxed those again wherever they give a value, with no wider search. All are on r²SCAN+rVV10's lattice. In the DFT code each final energy had a search for lower electronic states with collinear spins, which doesn't try every magnetic order. There is no spin–orbit, zero-point or thermal term, and no vibrations were calculated. The free atom is in each method's lowest state, which needn't be the real atom's.", "search": "The learned potentials PET-MAD-S v1.6.0 and PET-OMat-S v1.0.0 (with D3) and a third one relaxed 490 random, grown and altered starts, and any that split or came within 4.3 Å of its periodic image was dropped. r²SCAN+rVV10 at 450 eV on a 2×2 k-mesh shifted off Γ began to relax 19 of their low structures, and went on with 5, of which 3 had the full settings. A potential also chose some of the relaxations' steps, but every structure here ends on DFT's own forces (at most 0.06 eV/Å, or 0.08 in the other relaxed methods).", "definitions": "A cluster is heaped if an atom sits on top of others, or stands over 1.2 Å above one and clearly further from the slab, so an upright one counts. Any other is called flat, and can be tilted, puckered or even three-dimensional. Either may be a saddle. One under which a bond of the slab has parted counts apart, as reacted. Reactions, alloying and defects weren't searched for. But for their difference, the energies are of the lower of flat and heaped, and a positive binding is a gain.", "known_errors": "This method missed our own marks against measurements. In r²SCAN+rVV10, dimers' binding on metals had a median error of 47% (0.09 eV; always guessing the measured median gives 34%), too strong in 6 of 14, with the right sign in 10 of 11 changes over 0.1 eV. Lone atoms' binding, nearly all on metals, had a median error of 26% (0.53 eV; always guessing the measured median gives 15%), too strong in 21 of 26, with the right sign in 48 of 62 changes over 0.1 eV. Whether the flat cluster of six is the lower gave the observed wetting in 50 of 59 pairs, and wrongly said 'wets' in 9 and 'does not wet' in 0, while guessing that metals alone are wetted gets 50. No nitride, silica or passivated face was among these. A search of twice the effort from another seed, on 25 random pairs of this sort, ended over 0.1 eV lower for 8 of 129 structures and as much higher for 1 (by at most 1.2 eV, or 11% of that one's binding against free atoms). It found 6 forms that the first hadn't, and missed 3. With a denser mesh (and a metal one layer thicker) or a wider sheet, the binding per atom of 12 clusters of four against free atoms moved by at most 0.09 eV (2%). Heaped less flat moved by at most 0.11 eV (10% of its mean size), but for one case whose new search missed the lowest heap, by 2.0 eV.", "energies_eV": {"heaped less flat, for the whole cluster (positive if flat is lower)": {"r²SCAN+rVV10": 0.56, "RPBE": 0.32, "PBEsol": -0.28}, "binding per atom, against lone adatoms": {"r²SCAN+rVV10": 0.67, "RPBE": 0.69, "PBEsol": 0.47}, "binding of the last atom, against a lone adatom": {"r²SCAN+rVV10": 1.5, "RPBE": 1.2, "PBEsol": 1.4}, "energy per atom over the bulk metal": {"r²SCAN+rVV10": 2.66, "RPBE": 2.45, "PBEsol": 2.66}, "binding per atom, against free atoms": {"r²SCAN+rVV10": 3.32, "RPBE": 3.2, "PBEsol": 4.46}, "binding against two clusters, of 2 and 2 atoms": {"r²SCAN+rVV10": 2.09, "RPBE": 2.24, "PBEsol": 2.75}}, "agreement_on_the_sign": {"heaped less flat, for the whole cluster (positive if flat is lower)": "the methods disagree", "binding per atom, against lone adatoms": "all 3 methods agree"}, "structures_in_r²SCAN+rVV10": {"surface_cell_ang": [[10.35, 0.0], [-5.17, 8.96]], "flat": {"shape": "planar", "raised_atoms": 0, "distances_between_neighbours_ang": [2.28, 2.28, 2.33, 2.33, 2.7], "each_atom's_nearest_in_the_slab_ang": ["O 2.04", "O 2.04", "O 2.05", "O 2.08"], "heights_over_the_clean_slab's_highest_atom_but_H_ang": [2.08, 2.08, 2.12, 2.11], "largest_move_of_a_slab_atom_but_H_ang": 0.18, "bader_charge_e": 2.06, "atoms'_Hirshfeld_moments_muB": [-1.1, -1.1, 1.0, 2.1], "moment_of_the_cell_muB": 0.9, "work_function_eV": 4.12, "binding_within_the_cluster_lifted_off_and_frozen_eV": 7.41, "binding_of_that_frozen_cluster_to_the_slab_eV": 5.88, "distance_to_its_periodic_image_ang": 6.6, "atoms_from_its_middle_ang": ["Mo -1.16 -0.69 -0.02", "Mo 1.18 0.66 -0.02", "Mo 0.93 -1.60 0.02", "Mo -0.94 1.63 0.01"], "nearest_slab_atoms_ang": ["O 1.32 0.84 -2.04", "O -1.39 -0.72 -2.04", "O 1.23 -2.13 -1.94", "O -1.32 2.29 -1.92", "Ti -0.47 0.81 -3.14"]}, "heaped": {"shape": "three-dimensional", "raised_atoms": 1, "distances_between_neighbours_ang": [2.24, 2.35, 2.36, 2.41, 2.51, 2.54], "each_atom's_nearest_in_the_slab_ang": ["O 2.10, O 2.16", "O 3.90", "O 2.22, O 2.31, O 2.42", "O 2.24"], "heights_over_the_clean_slab's_highest_atom_but_H_ang": [1.67, 3.71, 1.68, 1.98], "largest_move_of_a_slab_atom_but_H_ang": 0.21, "bader_charge_e": 2.17, "atoms'_Hirshfeld_moments_muB": [0.8, -0.1, -0.2, 0.5], "moment_of_the_cell_muB": 0.8, "work_function_eV": 3.74, "binding_within_the_cluster_lifted_off_and_frozen_eV": 6.73, "binding_of_that_frozen_cluster_to_the_slab_eV": 6.01, "distance_to_its_periodic_image_ang": 8.1, "atoms_from_its_middle_ang": ["Mo 0.83 1.17 -0.59", "Mo -0.02 -0.01 1.45", "Mo -1.30 0.17 -0.58", "Mo 0.49 -1.33 -0.28"], "nearest_slab_atoms_ang": ["O 2.03 0.44 -2.16", "O -0.53 1.88 -2.11", "O -0.60 -1.13 -2.23", "O -3.03 0.37 -2.11", "O 1.92 -2.51 -2.13", "O 1.98 3.33 -2.20", "Ti 0.29 0.39 -3.37", "Ti -2.35 -1.14 -3.30", "Ti 0.28 -2.64 -3.30", "Ti -2.31 1.91 -3.23"]}}, "lone_adatom": {"binding_against_the_free_atom_eV": {"r²SCAN+rVV10": 2.65, "RPBE": 2.51, "PBEsol": 3.99}, "in_r²SCAN+rVV10": {"each_atom's_nearest_in_the_slab_ang": ["O 1.98, O 1.98, O 1.98"], "heights_over_the_clean_slab's_highest_atom_but_H_ang": [0.93], "largest_move_of_a_slab_atom_but_H_ang": 0.23, "bader_charge_e": 1.15, "atoms'_Hirshfeld_moments_muB": [0.0], "moment_of_the_cell_muB": 0.0, "work_function_eV": 4.38}}, "free_atom's_unpaired_electrons": {"r²SCAN+rVV10": 6.0, "RPBE": 6.0, "PBEsol": 6.0}, "bulk_metal_cohesive_energy_eV": {"r²SCAN+rVV10": 5.99, "RPBE": 5.65, "PBEsol": 7.12}, "clean_slab_in_r²SCAN+rVV10": {"work_function_eV": 5.64}, "other_runs": "Those of the lone adatom, the clean slab and the other references are in this pair's record of two atoms, and each smaller cluster's in its own.", "run_times": ["relaxations with a learned potential, and not DFT, 5 runs (112 atoms): 1 to 14 s each on one shared H100.", "search for a cluster's structures on the learned potential PET-MAD-S v1.6.0 (112 atoms): 644 s on 8 vCPUs (AMD EPYC).", "search for a cluster's structures on the learned potential PET-OMat-S v1.0.0 (112 atoms): 1,177 s on 8 vCPUs (AMD EPYC).", "r²SCAN+rVV10 points of a first look at a cluster, in the DFT code, 10 runs (112 atoms): 183 to 514 s each on 16 vCPUs (AMD EPYC, Intel Xeon).", "r²SCAN+rVV10 points of a first look at a cluster (first steps chosen on PET-OMat-S v1.0.0, corrected to them), in the DFT code, 5 runs (112 atoms): 194 to 290 s each on 16 vCPUs (AMD EPYC, Intel Xeon).", "r²SCAN+rVV10 points of a first look at a cluster (first steps chosen on PET-MAD-S v1.6.0, corrected to them), in the DFT code, 4 runs (112 atoms): 187 to 363 s each on 16 vCPUs (AMD EPYC).", "r²SCAN+rVV10 points that relax a cluster (first steps chosen on PET-MAD-S v1.6.0, corrected to them), in the DFT code (112 atoms): 450 s on 16 vCPUs (AMD EPYC).", "r²SCAN+rVV10 points that relax a cluster, in the DFT code (112 atoms): 313 s on 16 vCPUs (AMD EPYC).", "r²SCAN+rVV10 points that relax a cluster, with the search for lower states, in the DFT code, 2 runs (112 atoms): 958 to 1,569 s each on 32 vCPUs (AMD EPYC, Intel Xeon).", "r²SCAN+rVV10 points that relax a cluster, with the search for lower states (first steps chosen on PET-MAD-S v1.6.0, corrected to them), in the DFT code (112 atoms): 2,153 s on 32 vCPUs (Intel Xeon).", "RPBE points that relax a cluster, with the search for lower states, in the DFT code (112 atoms): 852 s on 32 vCPUs (AMD EPYC).", "PBEsol points that relax a cluster, with the search for lower states, in the DFT code, 2 runs (112 atoms): 448 to 1,149 s each on 32 vCPUs (AMD EPYC, Intel Xeon).", "r²SCAN+rVV10 single points of a cluster lifted off its slab, with the search for lower states, in the DFT code, 2 runs (4 atoms): 318 to 597 s each on 8 vCPUs (AMD EPYC).", "RPBE points that relax a cluster, with the search for lower states (first steps chosen on PET-MAD-S v1.6.0, corrected to them), in the DFT code (112 atoms): 618 s on 32 vCPUs (AMD EPYC).", "PBEsol points that relax a cluster, with the search for lower states (first steps chosen on PET-MAD-S v1.6.0, corrected to them), in the DFT code (112 atoms): 1,401 s on 32 vCPUs (AMD EPYC)."]}